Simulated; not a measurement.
{"formula": "Ba4CePd3O12", "space_group": "C2/m", "property": "orbital make-up of the electronic states", "method": {"name": "r²SCAN, with Löwdin's projections of the states", "program": "our DFT code", "known_error": "In our tests on 61 crystals, our DFT code and VASP agreed within 0.05 eV on a centre and 1 point on a share nine times in ten, but another choice of orbitals often changes a share by 10 to 60% of itself, and typically moves a centre by 0.1 eV, or by 0.3 for an early metal's d and 0.7 for a metal's p."}, "notes": ["Our DFT code projects the states on free atoms' orbitals, made orthogonal by Löwdin's method, and our own script averages over energy, so counts and shares are approximate.", "A shell's centre is the mean energy of the middle 80% of its filled states, over all its element's atoms, and its marks are the means around their 10% and 90% points. Its count includes its share of the bonds, so a formally empty shell has one too.", "What a shell has below the lowest energy that is counted, as in the 2s bands of N, O and F, is left out, so its count can be short.", "Energies are from the valence-band top, and states are counted down to −12 eV, or −17 for Ba 5p. A shell may have gaps between its marks, so its centre is a mean and needn't be a level. Weight in a distant band can pull a mark far out, and the centre too.", "The shares of the highest filled and the lowest empty state are means over any states that are degenerate with them. Those within 0.3 eV can differ, since a flatter band nearby can outweigh that state.", "The rest of the states lies in shells that aren't named, such as most elements' outer s, or in no orbital, as between the atoms. Most metals' empty p shells aren't projected on, so their neighbours' counts and shares take in part of that weight.", "The empty d shell of Ba is projected on for the shares, and not for the counts.", "The d shells of Ba and Ce are wide enough to take in part of the neighbours' states, so their weight in the filled states can be too high.", "These states are calculated without spin–orbit coupling, which would split Ba 5p and Ce 4f.", "The remaining notes are on the crystal's structure and ground state.", "In our tests on compounds of Rh, Ir, Pd, Pt or Au with oxygen or a halogen, the gap in r²SCAN was typically 30 to 50% narrower than HSE06's, which may itself be too wide."], "values": {"filled_shells": {"Ba 5p": {"electrons_per_atom": 5.9, "centre_eV": -11.13, "lower_mark_eV": -11.4, "upper_mark_eV": -10.4}, "Ce 5d": {"electrons_per_atom": 1.6, "centre_eV": -3.03, "lower_mark_eV": -6.7, "upper_mark_eV": -1.3}, "Ce 4f": {"electrons_per_atom": 1.0, "centre_eV": -1.57, "lower_mark_eV": -3.4, "upper_mark_eV": -0.5}, "Pd 4d": {"electrons_per_atom": 7.9, "centre_eV": -3.71, "lower_mark_eV": -5.7, "upper_mark_eV": -0.5}, "O 2p": {"electrons_per_atom": 5.0, "centre_eV": -2.34, "lower_mark_eV": -5.1, "upper_mark_eV": -0.6}}, "shares_within_0.3_eV_of_the_valence_band_top_percent": {"O 2p": 61, "Pd 4d": 33, "Ba 5d": 3, "Ce 4f": 1, "the rest": 3}, "shares_within_0.3_eV_of_the_conduction_band_bottom_percent": {"Ce 4f": 40, "O 2p": 27, "Pd 4d": 25, "Ba 5d": 2, "Ce 5d": 1, "the rest": 5}, "shares_of_the_highest_filled_state_percent": {"O 2p": 61, "Pd 4d": 34, "Ba 5d": 3, "the rest": 2}, "shares_of_the_lowest_empty_state_percent": {"Pd 4d": 32, "Ce 4f": 29, "O 2p": 28, "Ba 5d": 2, "Ce 5d": 2, "the rest": 8}}, "structure": {"cell": {"a": 10.16, "b": 5.864, "c": 10.807, "beta": 112.06}, "sites": [["Ba", "4i", 0.1311, 0, 0.3847], ["Ba", "4i", 0.2737, 0, 0.8527], ["Ce", "2a", 0, 0, 0], ["Pd", "2d", 0, 0.5, 0.5], ["Pd", "4i", 0.428, 0, 0.237], ["O", "4i", 0.2325, 0, 0.0999], ["O", "4i", 0.3786, 0, 0.6103], ["O", "8j", 0.0137, 0.2577, 0.8588], ["O", "8j", 0.1154, 0.2745, 0.6399]], "relaxed_in": "r²SCAN", "starting_structure": "a guess, made by putting other elements into another crystal's structure, and relaxing or resizing it with learned potentials"}, "ground_state": {"method": "r²SCAN", "program": "our DFT code", "energy_above_hull_meV_per_atom": 0, "magnetic_order": "none"}, "notes_on_the_results": {"notes": ["The highest energy at which Ba 5p holds most of the states is −10.87 eV, and the next band begins 4.60 eV above that."]}, "run_times": {"this_property": ["Our DFT code, r²SCAN single point with density of states, 2 runs (20 atoms, 5×5×5 k-mesh, 11×11×11 k-mesh for the density of states): 2.4 to 3.0 min each on 16 vCPUs (Intel Xeon).", "Of these, the runs added for the analysis of the shells (methods run: r²SCAN) used 49 vCPU-minutes.", "Of these, the runs added for the analysis of the band edges (methods run: r²SCAN) used 38 vCPU-minutes.", "A calculation may also rest on runs that weren't added for it."]}}